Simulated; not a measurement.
{"property": "nucleation of a metal on a surface: a small cluster, flat against heaped", "metal": "Ag", "atoms": 2, "substrate": "Cu(100)", "series": ["Ag clusters on Cu(100), by the number of atoms", "Clusters of 2 atoms on Cu(100), by the metal", "Clusters of 2 Ag atoms, by the substrate"], "slab": "The slab was cut from the bulk crystal, and its lowest 32 atoms are held. Its cell has 80 atoms.", "method": "Plane-wave PAW DFT, with a dipole correction, a 3×3 k-mesh and 0.15 eV of Gaussian smearing, from which the energies are extrapolated to none. r²SCAN+rVV10 (cutoff 450 eV) chose the structures. RPBE (420 eV) and PBEsol (420 eV) relaxed those again wherever they give a value, with no wider search. Each of these has its own lattice constant. In the DFT code each final energy had a search for lower electronic states with collinear spins, which doesn't try every magnetic order. There is no spin–orbit, zero-point or thermal term, and no vibrations were calculated. The free atom is in each method's lowest state, which needn't be the real atom's.", "search": "The learned potentials PET-MAD-S v1.6.0 and PET-OMat-S v1.0.0 (with D3) relaxed 200 random, grown and altered starts, and any that split or came within 4.3 Å of its periodic image was dropped. r²SCAN+rVV10 at 450 eV on a 2×2 k-mesh shifted off Γ began to relax 5 of their low structures, and went on with 3, of which 1 had the full settings. A potential also chose some of the relaxations' steps, but every structure here ends on DFT's own forces (at most 0.06 eV/Å, or 0.08 in the other relaxed methods).", "definitions": "A cluster is heaped if an atom sits on top of others, or stands over 1.2 Å above one and clearly further from the slab, so an upright one counts. Any other is called flat, and can be tilted, puckered or even three-dimensional. Either may be a saddle. One under which a bond of the slab has parted counts apart, as reacted. Reactions, alloying and defects weren't searched for. But for their difference, the energies are of the lower of flat and heaped, and a positive binding is a gain.", "known_errors": "This method missed our own marks against measurements. In r²SCAN+rVV10, dimers' binding on metals had a median error of 47% (0.09 eV; always guessing the measured median gives 34%), too strong in 6 of 14, with the right sign in 10 of 11 changes over 0.1 eV. Lone atoms' binding, nearly all on metals, had a median error of 26% (0.53 eV; always guessing the measured median gives 15%), too strong in 21 of 26, with the right sign in 48 of 62 changes over 0.1 eV. Whether the flat cluster of six is the lower gave the observed wetting in 50 of 59 pairs, and wrongly said 'wets' in 9 and 'does not wet' in 0, while guessing that metals alone are wetted gets 50. No nitride, silica or passivated face was among these. A search of twice the effort from another seed, on 25 random pairs of this sort, ended over 0.1 eV lower for 8 of 129 structures and as much higher for 1 (by at most 1.2 eV, or 11% of that one's binding against free atoms). It found 6 forms that the first hadn't, and missed 3. With a denser mesh (and a metal one layer thicker) or a wider sheet, the binding per atom of 12 clusters of four against free atoms moved by at most 0.09 eV (2%). Heaped less flat moved by at most 0.11 eV (10% of its mean size), but for one case whose new search missed the lowest heap, by 2.0 eV.", "energies_eV": {"binding per atom, against lone adatoms": {"r²SCAN+rVV10": 0.11, "RPBE": 0.08, "PBEsol": 0.12}, "binding of the last atom, against a lone adatom": {"r²SCAN+rVV10": 0.23, "RPBE": 0.15, "PBEsol": 0.24}, "energy per atom over the bulk metal": {"r²SCAN+rVV10": 0.22, "RPBE": 0.05, "PBEsol": 0.21}, "binding per atom, against free atoms": {"r²SCAN+rVV10": 2.95, "RPBE": 1.97, "PBEsol": 2.88}}, "agreement_on_the_sign": {"binding per atom, against lone adatoms": "all 3 methods agree"}, "forms_not_found": {"heaped": "Of the heaped structures that r²SCAN+rVV10 followed, 1 became flat."}, "structures_in_r²SCAN+rVV10": {"surface_cell_ang": [[10.07, 0.0], [0.0, 10.07]], "flat": {"shape": "a line", "raised_atoms": 0, "distances_between_neighbours_ang": [2.75], "each_atom's_nearest_in_the_slab_ang": ["Cu 2.57, Cu 2.57, Cu 2.63, Cu 2.63", "Cu 2.57, Cu 2.57, Cu 2.63, Cu 2.63"], "heights_over_the_clean_slab's_highest_atom_but_H_ang": [1.91, 1.91], "largest_move_of_a_slab_atom_but_H_ang": 0.08, "bader_charge_e": -0.13, "atoms'_Hirshfeld_moments_muB": [0.0, 0.0], "moment_of_the_cell_muB": 0.0, "work_function_eV": 4.29, "binding_within_the_cluster_lifted_off_and_frozen_eV": 1.64, "binding_of_that_frozen_cluster_to_the_slab_eV": 4.25, "distance_to_its_periodic_image_ang": 7.3, "atoms_from_its_middle_ang": ["Ag 0.00 1.38 0.00", "Ag 0.00 -1.38 0.00"], "nearest_slab_atoms_ang": ["Cu 1.28 2.55 -1.90", "Cu -1.28 2.55 -1.90", "Cu -1.28 -2.55 -1.90", "Cu 1.28 -2.55 -1.90", "Cu 1.29 0.00 -1.83", "Cu -1.29 0.00 -1.83"]}}, "lone_adatom": {"binding_against_the_free_atom_eV": {"r²SCAN+rVV10": 2.84, "RPBE": 1.89, "PBEsol": 2.76}, "in_r²SCAN+rVV10": {"each_atom's_nearest_in_the_slab_ang": ["Cu 2.57, Cu 2.57, Cu 2.58, Cu 2.58"], "heights_over_the_clean_slab's_highest_atom_but_H_ang": [1.86], "largest_move_of_a_slab_atom_but_H_ang": 0.03, "bader_charge_e": -0.05, "atoms'_Hirshfeld_moments_muB": [0.0], "moment_of_the_cell_muB": 0.0, "work_function_eV": 4.33}}, "free_atom's_unpaired_electrons": {"r²SCAN+rVV10": 1.0, "RPBE": 1.0, "PBEsol": 1.0}, "bulk_metal_cohesive_energy_eV": {"r²SCAN+rVV10": 3.17, "RPBE": 2.02, "PBEsol": 3.09}, "clean_slab_in_r²SCAN+rVV10": {"work_function_eV": 4.6}, "run_times": ["search for a cluster's structures on the learned potential PET-MAD-S v1.6.0, 2 runs (81 to 82 atoms): 190 to 476 s each on 8 vCPUs (AMD EPYC).", "search for a cluster's structures on the learned potential PET-OMat-S v1.0.0, 2 runs (81 to 82 atoms): 120 to 275 s each on 8 vCPUs (AMD EPYC).", "r²SCAN+rVV10 points of a first look at a cluster (first steps chosen on PET-MAD-S v1.6.0, corrected to them), in the DFT code, 3 runs (81 to 82 atoms): 88 to 191 s each on 8 vCPUs (AMD EPYC 9755).", "r²SCAN+rVV10 points of a first look at a cluster (first steps chosen on PET-OMat-S v1.0.0, corrected to them), in the DFT code, 4 runs (81 to 82 atoms): 132 to 185 s each on 8 vCPUs (AMD EPYC 9755).", "r²SCAN+rVV10 points that relax a cluster (first steps chosen on PET-OMat-S v1.0.0, corrected to them), in the DFT code (82 atoms): 570 s on 8 vCPUs (Intel Xeon).", "r²SCAN+rVV10 points that relax a cluster, with the search for lower states (first steps chosen on PET-MAD-S v1.6.0, corrected to them), in the DFT code, 2 runs (81 to 82 atoms): 416 to 1,164 s each on 16 vCPUs (AMD EPYC, Intel Xeon).", "RPBE points that relax a cluster, with the search for lower states (first steps chosen on PET-MAD-S v1.6.0, corrected to them), in the DFT code, 2 runs (81 to 82 atoms): 317 to 336 s each on 16 vCPUs (AMD EPYC, Intel Xeon).", "PBEsol points that relax a cluster, with the search for lower states (first steps chosen on PET-MAD-S v1.6.0, corrected to them), in the DFT code, 2 runs (81 to 82 atoms): 416 to 443 s each on 16 vCPUs (Intel Xeon, Intel Xeon 6975P-C).", "r²SCAN+rVV10 single points of a cluster lifted off its slab, with the search for lower states, in the DFT code (2 atoms): 32 s on 8 vCPUs (AMD EPYC 9755).", "r²SCAN+rVV10 relaxation of a bulk metal in the DFT code, 2 runs (1 atoms): 8 s each on 8 vCPUs (AMD EPYC).", "r²SCAN+rVV10 relaxation of a clean slab (80 atoms): 418 s on 16 vCPUs (AMD EPYC).", "test of whether clusters break a slab's bonds, on the learned potential PET-MAD-S v1.6.0 (84 atoms): 100 s on 4 vCPUs (AMD EPYC).", "test of whether clusters break a slab's bonds, on the learned potential PET-OMat-S v1.0.0 (84 atoms): 56 s on 4 vCPUs (AMD EPYC).", "RPBE relaxation of a bulk metal in the DFT code, 2 runs (1 atoms): 6 to 8 s each on 8 vCPUs (AMD EPYC).", "RPBE relaxation of a clean slab, 2 runs (80 atoms): 22 to 231 s each on 16 vCPUs (AMD EPYC).", "PBEsol relaxation of a bulk metal in the DFT code, 2 runs (1 atoms): 7 to 8 s each on 8 vCPUs (AMD EPYC).", "PBEsol relaxation of a clean slab, 2 runs (80 atoms): 21 to 212 s each on 16 vCPUs (AMD EPYC).", "r²SCAN+rVV10 single point of a clean slab, with the search for lower states, in the DFT code (80 atoms): 384 s on 16 vCPUs (AMD EPYC).", "r²SCAN+rVV10 states of a free atom in the DFT code (1 atoms): 28 s on 8 vCPUs (AMD EPYC).", "RPBE single point of a clean slab, with the search for lower states, in the DFT code (80 atoms): 235 s on 16 vCPUs (AMD EPYC).", "RPBE states of a free atom in the DFT code (1 atoms): 10 s on 8 vCPUs (AMD EPYC).", "PBEsol single point of a clean slab, with the search for lower states, in the DFT code (80 atoms): 212 s on 16 vCPUs (AMD EPYC).", "PBEsol states of a free atom in the DFT code (1 atoms): 9 s on 8 vCPUs (AMD EPYC)."]}